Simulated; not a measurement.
{"series": "Single impacts of Xe at 6.8 eV on bare Pt(111), aimed at point 1 of an evenly scattered sequence", "what_changes": "the angle from the normal", "about": "These values are gathered from the members' own records, and the series may have further members that aren't given here. A pair of members is compared in the methods that have both. The methods disagree on it if two put it in opposite orders, each by more than any stated margin, and it's otherwise too close to tell if one is within that margin. Signs are counted likewise. A percentage is null where the mean size is within the margin. Agreement between methods doesn't show that they're right.", "quantities": [{"quantity": "the share of its energy that the projectile takes away, in %", "methods_and_checks": ["Each value is from one trajectory of a neutral atom into a slab at rest, by Born–Oppenheimer dynamics in VASP in the functional that is named. In r²SCAN this method passed our check against measured scattering and trapping of noble gases on Pt and W, which doesn't test damage or sputtering. The periodic cells are small, which can change what leaves and the damage. Such cells were tested against much larger ones with Ar, on a learned potential. Where either cell lost an atom off its top, both lost as many in about 70%. The counts of broken bonds differed by 28% of their mean. Bonds are judged by distance."], "members": [{"member": "30°", "note": "In r²SCAN: The Xe is reflected, and keeps 1.94 eV (28.6% of its energy). Nothing else leaves within 341 fs. No bond is left broken or new.", "r²SCAN": 28.6}, {"member": "45°", "note": "In r²SCAN: The Xe is reflected, and keeps 3.38 eV (49.7% of its energy). Nothing else leaves within 376 fs. No bond is left broken or new.", "r²SCAN": 49.7}]}, {"quantity": "the projectile's greatest depth beneath the host's highest atom, in Å", "methods_and_checks": ["Each value is from one trajectory of a neutral atom into a slab at rest, by Born–Oppenheimer dynamics in VASP in the functional that is named. In r²SCAN this method passed our check against measured scattering and trapping of noble gases on Pt and W, which doesn't test damage or sputtering."], "members": [{"member": "30°", "r²SCAN": -1.84}, {"member": "45°", "r²SCAN": -1.93}]}, {"quantity": "the greatest kinetic energy of any of the slab's atoms, in eV", "methods_and_checks": ["Each value is from one trajectory of a neutral atom into a slab at rest, by Born–Oppenheimer dynamics in VASP in the functional that is named. In r²SCAN this method passed our check against measured scattering and trapping of noble gases on Pt and W, which doesn't test damage or sputtering."], "members": [{"member": "30°", "r²SCAN": 3.29}, {"member": "45°", "r²SCAN": 2.22}]}, {"quantity": "the potential energy at the step with the greatest force on the projectile, in eV", "methods_and_checks": ["Single points in VASP on structures from one r²SCAN trajectory for each member, counted from the slab at rest and the projectile far away. All the methods share those structures, and what an impact leaves is partly chance, so their agreement doesn't make a jump between members a trend. No such energy has been checked against a measurement."], "members": [{"member": "30°", "r²SCAN": 4.29, "r²SCAN+rVV10": 3.96, "PBEsol": 3.73, "RPBE": 5.13}, {"member": "45°", "r²SCAN": 3.35, "r²SCAN+rVV10": 3.03, "PBEsol": 2.83, "RPBE": 4.17}], "agreement": {"margin": 0.2, "all methods": {"on_each_member's_sign": {"agree": 2, "disagree": 0}, "on_each_pair's_order": {"agree": 1, "disagree": 0}}, "r²SCAN+rVV10 against r²SCAN": {"on_each_member's_sign": {"agree": 2, "disagree": 0}, "on_each_pair's_order": {"agree": 1, "disagree": 0}, "mean_difference": -0.325, "mean_absolute_difference_as_percent_of_the_mean_size": 8.5, "mean_absolute_difference_in_changes_between_members_as_percent_of_their_mean_size": 1.1}, "PBEsol against r²SCAN": {"on_each_member's_sign": {"agree": 2, "disagree": 0}, "on_each_pair's_order": {"agree": 1, "disagree": 0}, "mean_difference": -0.54, "mean_absolute_difference_as_percent_of_the_mean_size": 14.1, "mean_absolute_difference_in_changes_between_members_as_percent_of_their_mean_size": 4.3}, "RPBE against r²SCAN": {"on_each_member's_sign": {"agree": 2, "disagree": 0}, "on_each_pair's_order": {"agree": 1, "disagree": 0}, "mean_difference": 0.83, "mean_absolute_difference_as_percent_of_the_mean_size": 21.7, "mean_absolute_difference_in_changes_between_members_as_percent_of_their_mean_size": 2.1}}}]}